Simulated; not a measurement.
{"material": "amorphous Si₈₇La₁₃ oxide", "family": "silicate, aluminate and oxynitride glasses", "design": {"Al": 0, "Mg": 0, "Sr": 0, "La": 13, "Y": 0, "Sc": 0, "Ta": 0, "Ti": 0, "nitrogen": 0}, "nominal_atomic_percent": {"Si": 29.64, "La": 4.43, "O": 65.93}, "method": "One small cell of this glass, which a learned potential quenched from the melt. r²SCAN in the DFT code relaxed the atoms without spin, in a cell whose volume the potential had set, and HSE06 was run on the result. A gap lies between a cell's highest filled and lowest empty levels at Γ, so tail and defect states count. The formation energy is from the elements' crystals and O₂ and N₂ molecules, with no correction. The quench is many orders of magnitude faster than any real melt's, and the glass has no hydrogen or pores, so a deposited film may be denser or lighter. This composition may crystallise or unmix when it is really melted.", "check_against_measurements": "None of these values has been checked against measurements.", "atoms_in_the_cell": {"La": 4, "O": 54, "Si": 24}, "shows_crystalline_order": false, "formation_energy_ev_per_atom": -3.011, "r2scan_gap_ev": 4.179, "hse06_gap_ev": 5.524, "relaxation": {"converged": true, "steps": 13, "energy_change_ev": -0.257, "largest_force_left_ev_per_angstrom": 0.032}, "structure_from_the_learned_potential": {"cubic_cell_side_angstrom": 10.777, "positions_angstrom": {"La": [[8.866, 8.829, 0.478], [5.545, 6.83, 4.536], [9.725, 1.418, 5.867], [0.128, 7.804, 7.76]], "O": [[4.278, 0.478, 9.559], [1.62, 8.91, 6.57], [3.533, 5.94, 2.941], [5.75, 9.542, 8.169], [7.746, 5.082, 8.645], [1.754, 8.58, 1.639], [9.721, 0.534, 10.167], [9.568, 5.344, 3.763], [2.451, 4.382, 4.75], [0.493, 7.332, 3.581], [8.084, 0.629, 3.723], [5.81, 10.102, 3.011], [10.238, 4.696, 1.27], [9.241, 9.687, 6.613], [7.032, 0.704, 9.433], [7.002, 6.963, 2.714], [7.67, 6.567, 0.145], [7.167, 7.875, 6.61], [9.131, 2.845, 2.953], [1.574, 9.688, 4.01], [7.744, 8.936, 4.406], [5.798, 4.602, 4.522], [8.507, 2.815, 7.244], [10.205, 4.465, 8.514], [3.513, 10.661, 5.656], [2.972, 8.942, 10.067], [6.174, 10.684, 5.472], [0.376, 2.31, 0.752], [7.925, 1.264, 1.113], [0.651, 2.123, 8.883], [8.518, 2.894, 9.871], [1.427, 4.273, 10.176], [0.99, 0.619, 5.943], [5.345, 5.687, 1.027], [4.595, 8.034, 2.018], [4.094, 10.41, 1.138], [0.137, 3.261, 5.454], [10.15, 9.345, 2.281], [1.773, 4.132, 7.416], [2.888, 6.623, 0.425], [6.124, 7.07, 8.835], [5.239, 1.209, 7.402], [4.698, 7.549, 6.545], [4.85, 2.125, 5.036], [0.589, 5.836, 5.787], [4.082, 3.376, 2.931], [1.799, 4.138, 2.089], [0.595, 7.809, 10.11], [9.423, 7.306, 5.561], [6.462, 2.457, 2.984], [6.625, 9.29, 0.666], [8.792, 7.627, 8.963], [7.725, 4.633, 1.842], [1.756, 0.364, 10.533]], "Si": [[1.246, 4.305, 5.849], [0.761, 8.815, 2.907], [8.415, 8.568, 5.851], [9.194, 4.417, 2.486], [0.457, 1.283, 10.28], [8.242, 1.377, 10.294], [5.818, 8.045, 7.564], [7.607, 6.564, 9.266], [3.258, 10.475, 10.523], [1.968, 7.966, 0.153], [0.803, 3.881, 0.866], [5.36, 3.182, 3.928], [6.903, 5.972, 1.474], [10.413, 6.441, 4.591], [6.928, 10.3, 4.119], [1.923, 10.154, 5.573], [8.697, 3.78, 8.489], [7.886, 1.847, 2.625], [5.622, 0.289, 8.675], [4.071, 6.58, 1.513], [2.908, 4.423, 3.202], [5.337, 9.451, 1.595], [4.839, 0.776, 5.888], [0.876, 3.749, 8.72]]}}, "structure_relaxed_by_dft": {"cubic_cell_side_angstrom": 10.777, "positions_angstrom": {"La": [[8.63, 8.555, 0.742], [5.639, 6.895, 4.518], [9.76, 1.398, 5.711], [0.16, 7.843, 7.758]], "O": [[4.299, 0.412, 9.635], [1.663, 8.925, 6.564], [3.519, 5.973, 2.992], [5.772, 9.535, 8.155], [7.763, 5.085, 8.334], [1.744, 8.463, 1.597], [9.703, 0.643, 10.18], [9.551, 5.31, 3.84], [2.455, 4.464, 4.819], [0.55, 7.234, 3.581], [8.078, 0.557, 3.565], [5.706, 10.088, 3.069], [10.196, 4.652, 1.347], [9.256, 9.729, 6.55], [7.024, 0.737, 9.417], [7.34, 7.145, 2.348], [7.662, 6.245, 10.744], [7.207, 7.867, 6.603], [9.1, 2.815, 3.042], [1.629, 9.608, 3.974], [7.652, 8.963, 4.417], [5.816, 4.682, 4.49], [8.578, 2.711, 7.197], [10.198, 4.456, 8.484], [3.558, 10.668, 5.628], [2.993, 8.911, 10.081], [6.229, 0.106, 5.445], [0.448, 2.317, 0.798], [7.84, 1.437, 1.065], [0.706, 2.179, 8.932], [8.449, 2.978, 9.806], [1.361, 4.346, 10.232], [1.013, 0.6, 5.838], [5.383, 5.655, 1.191], [4.639, 8.006, 2.079], [3.945, 10.398, 1.226], [0.189, 3.283, 5.507], [10.147, 9.221, 2.326], [1.792, 4.214, 7.486], [2.998, 6.575, 0.406], [6.124, 7.042, 8.773], [5.192, 1.198, 7.454], [4.746, 7.6, 6.46], [4.786, 2.265, 5.165], [0.544, 5.86, 5.857], [4.053, 3.403, 2.991], [1.772, 4.194, 2.154], [0.711, 7.61, 10.016], [9.424, 7.373, 5.484], [6.426, 2.432, 3.11], [6.481, 9.385, 0.654], [8.782, 7.604, 8.984], [7.687, 4.593, 1.986], [1.708, 0.316, 10.505]], "Si": [[1.251, 4.349, 5.923], [0.794, 8.723, 2.894], [8.419, 8.61, 5.826], [9.176, 4.386, 2.576], [0.454, 1.318, 10.297], [8.218, 1.453, 10.255], [5.84, 8.05, 7.532], [7.62, 6.496, 9.116], [3.214, 10.441, 10.551], [2.014, 7.869, 0.111], [0.793, 3.901, 0.918], [5.324, 3.237, 3.993], [6.971, 5.915, 1.396], [10.415, 6.435, 4.616], [6.886, 10.35, 4.095], [1.963, 10.137, 5.529], [8.705, 3.759, 8.368], [7.831, 1.874, 2.611], [5.615, 0.267, 8.702], [4.095, 6.563, 1.569], [2.893, 4.469, 3.269], [5.232, 9.488, 1.636], [4.832, 0.847, 5.917], [0.872, 3.8, 8.764]]}}, "run_times": ["a learned potential's quench at 7 K/ps in LAMMPS, 4 melts to a run, 4 runs (399 to 402 atoms): 6,590 to 6,943 s each on 4 vCPUs (AMD EPYC).", "a learned potential's quench of 6 small cells in LAMMPS (82 atoms): 232 s on 4 vCPUs (AMD EPYC).", "r²SCAN relaxation, 6 runs (80 to 82 atoms): 36 to 86 s each on 16 vCPUs (Intel Xeon).", "r²SCAN single point, 6 runs (80 to 82 atoms): 8 to 12 s each on 16 vCPUs (Intel Xeon).", "HSE06 single point, 6 runs (80 to 82 atoms): 23 to 28 s each on 16 vCPUs (Intel Xeon)."]}